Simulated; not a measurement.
{"formula": "Ge3O4", "space_group": "P4_2/mbc", "property": "dielectric response", "method": {"name": "r²SCAN perturbation theory, at 0 K", "program": "dft", "known_error": "In our tests against measurements, in r²SCAN, electronic permittivities of main-group and closed-shell compounds were typically 4% too high (65 crystals), and static ones under 20 were 4% off (85, mostly measured at room temperature)."}, "notes": ["The indices and the reflectance, at normal incidence, hold well below the gap and above the vibrations, and the polarisability is by Clausius and Mossotti's relation. A single permittivity is a mean over directions, and the single index and the reflectance follow from the mean electronic permittivity. The principal indices are listed lowest first, and the birefringence is their spread.", "Tensors have x along a and y in the plane of a and b, and a Born tensor is that of the atom at its site's listed position, with a row for each direction of the field. An element's sites are numbered in the structure's order.", "The listed frequencies are harmonic, at Γ and transverse, with each degenerate set given once. Stability away from Γ wasn't calculated.", "The remaining notes are on the crystal's structure and ground state.", "The gap in r²SCAN is typically 20 to 30% too narrow, by our tests."], "caution": "The crystal's structure or ground state is in some doubt; see the notes after the results.", "values": {"static_permittivity": 14.5, "electronic_permittivity": 4.81, "ionic_permittivity": 9.7, "refractive_index": 2.19, "principal_refractive_indices": [2.177, 2.177, 2.222], "birefringence": 0.045, "reflectance_below_the_gap": 0.14, "electronic_polarisability_Å3_per_formula_unit": 12.2, "static_permittivity_tensor": [[15.7, 0, 0], [0, 15.7, 0], [0, 0, 12.1]], "electronic_permittivity_tensor": [[4.74, 0, 0], [0, 4.74, 0], [0, 0, 4.94]], "born_charges_e": [{"site": "Ge1", "mean": 4.06, "tensor": [[3.92, -0.28, 0], [-0.28, 3.92, 0], [0, 0, 4.33]]}, {"site": "Ge2", "mean": 2.78, "tensor": [[2.87, -0.45, 0], [-0.46, 2.82, 0], [0, 0, 2.64]]}, {"site": "O1", "mean": -2.38, "tensor": [[-2.18, -0.18, 0.78], [-0.18, -2.18, -0.78], [1.08, -1.08, -2.79]]}, {"site": "O2", "mean": -2.42, "tensor": [[-3.47, -0.22, 0], [-0.54, -1.78, 0], [0, 0, -2.02]]}], "infrared_active_frequencies_cm-1": [111, 132, 141, 169, 220, 243, 263, 332, 394, 408, 429, 450, 513, 527, 597, 622], "permittivity_that_each_adds": [1.19, 0.53, 0.25, 0.48, 0.08, 0.26, 2.2, 0.13, 0.19, 1.7, 0.11, 1.84, 0.03, 0.58, 0.0, 0.13], "other_optical_frequencies_cm-1": [78, 88, 99, 128, 137, 139, 139, 153, 158, 172, 183, 215, 220, 230, 237, 239, 246, 274, 288, 291, 340, 376, 402, 405, 409, 417, 419, 431, 434, 457, 460, 474, 504, 527, 561, 564, 588, 610, 634, 648, 649, 691, 696, 704], "highest_polar_longitudinal_frequency_cm-1": 680}, "structure": {"cell": {"a": 8.042, "c": 5.641}, "sites": [["Ge", "4d", 0, 0.5, 0.25], ["Ge", "8h", 0.1479, 0.1674, 0], ["O", "8g", 0.3318, 0.8318, 0.25], ["O", "8h", 0.1023, 0.6203, 0]], "relaxed_in": "r²SCAN", "starting_structure": "a guess, made by putting other elements into another crystal's structure, and relaxing or resizing it with learned potentials"}, "ground_state": {"method": "r²SCAN", "program": "dft", "energy_above_hull_meV_per_atom": 100, "magnetic_order": "none"}, "notes_on_the_results": {"notes": ["Of the 9.70 that the ions add to the mean permittivity, 2.20 comes from the vibration at 263 cm⁻¹ (kinetic energy 66% Ge and 34% O), 1.84 from that at 450 cm⁻¹ (81% O and 19% Ge) and 1.70 from that at 408 cm⁻¹ (52% O and 48% Ge). The lowest vibration that adds 0.1 or more is at 111 cm⁻¹ (84% Ge and 16% O), and adds 1.19. The polar vibrations' mean frequency, weighted by what each adds and taken over inverse squares, is 210 cm⁻¹.", "The lowest optical vibration's kinetic energy is 87% Ge and 13% O, and the highest one's 95% O.", "The structure's symmetry forbids piezoelectricity.", "The remaining notes are on the crystal's structure and ground state.", "Learned potentials relaxed some other structures of this formula and put them higher, and DFT didn't calculate them, so one may still be lower."]}, "run_times": {"this_property": ["r²SCAN DFPT Γ-point phonons, permittivity and Born charges with their ground state (28 atoms, 48 k-points, further k-points of its own for the field's response): 1.8 min on 16 vCPUs (AMD EPYC)."]}}